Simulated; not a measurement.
{"material": "P-62m NaO(10-10) on I-42d AgGaTe₂(110)", "family": "junctions of semiconductors and insulators", "design": {"substrate": "AgGaTe2", "film": "NaO", "fit": 1}, "method": "One abrupt interface between two stoichiometric slabs in vacuum, at 0 K, with the film strained to the substrate. Indices are on the axes of each space group's standard setting. Each crystal was relaxed beforehand in r²SCAN+rVV10 in VASP. The learned potential PET-MAD ranked its faces and endings, and with D3 chose the arrangement, and but for magnetic metals and some other magnets set the film's thinning and inner displacements and each slab's far face, which DFT holds as they are. r²SCAN+rVV10 in our DFT code (PAW, 480 eV, dipole correction) relaxed up to 6 Å on each side of the interface, and the same atoms of each slab alone, for up to three pairs of endings. The values are those of the pair with the highest work of separation less the cost of its two cuts, which is the potential's less what the bare slabs gain in DFT. Band edges are those of the unstrained bulk crystals in HSE06, plus any spin–orbit shift from r²SCAN in VASP, lined up by the atoms' potentials in each slab's middle, and followed to the interface along any field there.", "check_against_measurements": {"summary": "The valence offsets were compared with published measurements on 103 pairs, whatever face was measured, and the conduction offsets on 40, many of them derived from measured gaps. They were 0.91 and 0.93 eV off (root mean square). Half of the valence offsets were within 0.38 eV, but 19 missed by over 1 eV, and the worst by 3.9 eV. Sorted afterwards, those with a face that is said to be made neutral by a partly filled plane, or with a warning of a field, did no better than predicting no change, and those with a gap of over 6 eV were about 1.2 eV off. The work and the dipole are unchecked. About a fifth of the library was added after this comparison: most of its magnets, ordered alloys and semimetals, every crystal of over 24 atoms, and those with Pr, Nd or a noble gas.", "properties": {"valence offset": {"bar": "missed, with a mean error in a change of 0.92 eV, against a bar of 0.35 and 1.76 for predicting no change", "least_change_taken_as_resolved": "0.95 eV"}, "conduction offset": {"bar": "missed, with a mean error in a change of 0.70 eV, against a bar of 0.35 and 1.42 for predicting no change", "least_change_taken_as_resolved": "0.95 eV"}}}, "known_limit": "Our DFT code often warns that a k-mesh, which is shifted off Γ, lacks the crystal's symmetry. For 107 bulk crystals with that warning, the HSE06 gaps were within 0.1 eV of VASP's. Its effect on the slabs is untested.", "warnings": ["Nothing tests how far the two crystals would react in time, or whether this interface could be grown. Other faces, endings or oxygen contents can give very different values."], "substrate": {"formula": "AgGaTe2", "space_group": "I-42d", "lattice_lengths_A": [6.32, 6.32, 12.068], "face": "(110)", "cells_in_the_ending": 1, "outer_planes_before_relaxing": "AgGaTe₂, AgGaTe₂ at 2.3 Å", "on_the_relaxed_bare_face": "each element's outermost atom lies at a depth of 0.0 Å for Te, 1.2 Å for Ga and 1.2 Å for Ag", "hse06_gap_eV": 1.06, "r2scan_rvv10_gap_without_spin_orbit_coupling_eV": 0.77, "spin_orbit_coupling_included": true, "bare_ionisation_energy_eV": 5.2, "bare_electron_affinity_eV": 4.14}, "film": {"formula": "NaO", "space_group": "P-62m", "lattice_lengths_A": [6.106, 6.106, 4.4], "face": "(10-10)", "cells_in_the_ending": 1, "outer_planes_before_relaxing": "NaO₂, Na at 0.3 Å, Na₂O₂ at 1.9 Å", "on_the_relaxed_bare_face": "each element's outermost atom lies at a depth of 0.0 Å for Na and 0.2 Å for O", "note": "The lattice lengths are the unstrained crystal's, and the bare levels the strained film's.", "hse06_gap_eV": 3.98, "r2scan_rvv10_gap_without_spin_orbit_coupling_eV": 2.45, "spin_orbit_coupling_included": false, "bare_ionisation_energy_eV": 4.47, "bare_electron_affinity_eV": 0.49}, "fit": "2 cells of NaO(10-10) on 1 of AgGaTe₂(110), with [1-21-3] along [1-11], in 53.9 Å² and 136 atoms; the film is strained by +1.6% and −1.2% in the plane and +0.1% along its normal", "values": {"valence_offset_eV": -1.54, "conduction_offset_eV": 1.37, "work_of_separation_J_per_m2": 0.93, "shortest_distance_across_A": 1.93, "interface_dipole_eV": -2.27, "alignment": "straddling (type I), with the lower conduction edge in AgGaTe₂ and the higher valence edge in AgGaTe₂"}, "standard_errors": {}, "definitions": {"valence_offset_eV": "The film's valence edge less the substrate's.", "conduction_offset_eV": "The film's conduction edge less the substrate's.", "work_of_separation_J_per_m2": "The energy to part the interface into two relaxed slabs, with the film still strained.", "shortest_distance_across_A": "The shortest distance between an atom of the substrate and one of the film.", "interface_dipole_eV": "How far joining raises the film's levels against the substrate's, from where a common vacuum level puts them."}, "search": ["the learned potential PET-MAD, with D3's dispersion, relaxed 32 placings, and has a work of separation of 1.05 J/m² for this one", "AgGaTe₂ ends, before relaxing and in one cell of its face, in AgGaTe₂, AgGaTe₂ at 2.3 Å", "NaO ends, before relaxing and in one cell of its face, in NaO₂, Na at 0.3 Å, Na₂O₂ at 1.9 Å"], "other_endings": [], "bonding": "shortest distance across 1.93 Å (O–Ga, the film's atom first); contacts within 1.17 times their covalent radii and 0.7 Å of both atoms' shortest: O–Ga 1.9 per nm² at 1.93 Å, O–Ag 1.9 per nm² at 2.39 Å, Na–Te 9.3 per nm² at 3.02–3.54 Å, Na–Ag 1.9 per nm² at 3.03 Å", "structure": {"cell_A": [[7.508, 0.0, 0.0], [-2.189, 7.182, 0.0], [0.0, 0.0, 56.0]], "symbols": "Te Ag Ga Te Te Ag Ga Te Te Ag Ga Te Te Ag Ga Te Te Ag Ga Te Te Ag Ga Te Te Ag Ga Te Te Ag Ga Te Te Ag Ga Te Te Ag Ga Te Na O O Na Na Na O O Na O O Na Na O O Na Na Na O O Na O O Na Na O O Na Na Na O O Na O O Na Na O O Na Na Na O O Na O O Na Na O O Na Na Na O O Na O O Na Na O O Na Na Na O O Na O O Na Na O O Na Na Na O O Na O O Na Na O O Na Na Na O O Na O O Na", "substrate_atoms": 40, "positions_from_the_learned_potential_A": [[-1.16, 6.2, 6.77], [3.17, 0.16, 8.0], [6.06, 3.99, 7.92], [3.78, 2.85, 7.38], [0.12, 2.63, 9.49], [-1.96, 6.93, 9.33], [2.58, 3.6, 9.59], [2.8, 6.22, 9.69], [3.82, 2.63, 11.72], [-1.09, 3.59, 11.8], [3.75, 0.0, 11.8], [-0.93, 6.35, 11.88], [2.82, 6.35, 13.95], [2.66, 3.59, 14.03], [7.51, 0.0, 14.03], [0.07, 2.63, 14.11], [-1.02, 6.22, 16.19], [3.75, -0.0, 16.27], [-1.09, 3.59, 16.27], [3.92, 2.76, 16.34], [0.16, 2.76, 18.42], [-0.0, 0.0, 18.5], [2.66, 3.59, 18.5], [2.73, 6.22, 18.58], [3.82, 2.63, 20.66], [-1.09, 3.59, 20.73], [3.75, 0.0, 20.73], [-0.93, 6.35, 20.81], [2.84, 6.32, 22.85], [2.7, 3.54, 23.04], [5.32, 7.18, 22.98], [0.08, 2.63, 23.05], [-0.98, 6.22, 25.11], [3.79, 0.0, 25.12], [-1.07, 3.6, 25.2], [3.95, 2.76, 25.38], [0.19, 2.78, 27.36], [5.34, 7.07, 27.39], [2.65, 3.79, 27.43], [2.66, 6.37, 27.49], [0.82, 2.71, 49.23], [0.41, 4.85, 49.04], [6.16, 2.48, 49.02], [-0.78, 6.67, 48.96], [6.65, 1.17, 47.3], [3.71, 0.57, 47.38], [2.37, 2.51, 47.44], [1.46, 1.29, 47.45], [-0.87, 6.74, 45.79], [5.22, 1.27, 45.57], [1.28, 6.1, 45.57], [1.03, 2.55, 45.41], [3.46, 0.75, 44.01], [2.83, 3.05, 43.83], [1.03, 0.73, 43.83], [6.39, 1.35, 43.64], [-0.61, 6.57, 42.07], [1.28, 2.37, 42.06], [-0.07, 4.31, 42.06], [6.57, 3.07, 42.07], [6.39, 1.35, 40.49], [2.83, 3.05, 40.3], [1.03, 0.73, 40.3], [3.46, 0.75, 40.12], [1.03, 2.54, 38.72], [0.41, 4.85, 38.54], [6.11, 2.52, 38.54], [-0.88, 6.74, 38.35], [6.66, 1.18, 36.77], [3.71, 0.57, 36.77], [2.36, 2.51, 36.77], [1.49, 1.27, 36.78], [-0.88, 6.74, 35.2], [5.26, 1.25, 35.01], [1.26, 6.11, 35.0], [1.03, 2.54, 34.83], [3.48, 0.76, 33.43], [2.81, 3.06, 33.21], [1.05, 0.71, 33.3], [6.4, 1.36, 33.05], [-0.54, 6.55, 31.57], [1.24, 2.36, 31.56], [4.81, 0.76, 31.37], [1.76, 6.7, 31.5], [6.5, 1.34, 29.84], [3.05, 3.2, 29.23], [1.15, 0.82, 29.99], [3.29, 0.86, 29.47], [3.48, 6.3, 49.23], [5.26, 1.26, 49.04], [1.31, 6.07, 49.02], [4.07, 3.08, 48.96], [1.81, 4.76, 47.3], [-1.14, 4.16, 47.38], [5.03, 6.1, 47.44], [4.12, 4.88, 47.45], [3.97, 3.15, 45.79], [0.37, 4.86, 45.57], [6.13, 2.51, 45.57], [3.69, 6.14, 45.41], [6.12, 4.34, 44.01], [-2.02, 6.64, 43.83], [3.69, 4.32, 43.83], [1.54, 4.94, 43.64], [4.23, 2.98, 42.07], [3.94, 5.96, 42.06], [4.78, 0.72, 42.06], [1.72, 6.66, 42.07], [1.54, 4.94, 40.49], [-2.02, 6.64, 40.3], [3.69, 4.32, 40.3], [6.12, 4.34, 40.12], [3.69, 6.14, 38.72], [5.26, 1.25, 38.54], [1.26, 6.11, 38.54], [3.97, 3.14, 38.35], [1.81, 4.77, 36.77], [-1.14, 4.17, 36.77], [5.02, 6.1, 36.77], [4.15, 4.86, 36.78], [3.97, 3.14, 35.2], [0.41, 4.85, 35.01], [6.11, 2.52, 35.0], [3.69, 6.13, 34.83], [6.14, 4.35, 33.42], [5.46, 6.66, 33.24], [3.73, 4.3, 33.26], [1.59, 4.97, 33.08], [4.3, 2.96, 31.53], [4.0, 6.02, 31.39], [0.01, 4.31, 31.41], [-0.94, 3.12, 31.46], [1.67, 4.95, 29.98], [-1.8, 6.74, 29.7], [3.85, 4.29, 29.86], [6.06, 4.52, 29.46]], "relaxed_positions_A": [[-1.16, 6.2, 6.77], [3.17, 0.16, 8.0], [6.06, 3.99, 7.92], [3.78, 2.85, 7.38], [0.12, 2.63, 9.49], [-1.96, 6.93, 9.33], [2.58, 3.6, 9.59], [2.8, 6.22, 9.69], [3.82, 2.63, 11.72], [-1.09, 3.59, 11.8], [3.75, 0.0, 11.8], [-0.93, 6.35, 11.88], [2.82, 6.35, 13.95], [2.66, 3.59, 14.03], [7.51, 0.0, 14.03], [0.07, 2.63, 14.11], [-1.02, 6.22, 16.19], [3.75, 0.0, 16.27], [-1.09, 3.59, 16.27], [3.92, 2.76, 16.34], [0.16, 2.76, 18.42], [0.0, 0.0, 18.5], [2.66, 3.59, 18.5], [2.73, 6.22, 18.58], [3.82, 2.63, 20.66], [-1.09, 3.59, 20.73], [3.75, 0.0, 20.73], [-0.93, 6.35, 20.81], [2.85, 6.31, 22.84], [2.7, 3.53, 23.03], [5.32, 7.18, 22.96], [0.07, 2.63, 23.06], [-0.97, 6.22, 25.09], [3.81, -0.01, 25.1], [-1.07, 3.6, 25.2], [3.95, 2.76, 25.38], [0.2, 2.8, 27.35], [5.35, 7.08, 27.37], [2.67, 3.82, 27.41], [2.66, 6.39, 27.5], [0.82, 2.71, 49.25], [0.42, 4.85, 49.06], [6.17, 2.47, 49.05], [-0.77, 6.67, 48.99], [6.66, 1.16, 47.32], [3.72, 0.56, 47.4], [2.38, 2.51, 47.47], [1.47, 1.28, 47.47], [-0.87, 6.74, 45.82], [5.23, 1.27, 45.6], [1.29, 6.1, 45.59], [1.04, 2.54, 45.44], [3.47, 0.74, 44.04], [2.84, 3.05, 43.86], [1.03, 0.72, 43.86], [6.4, 1.34, 43.67], [-0.61, 6.56, 42.09], [1.29, 2.37, 42.09], [-0.06, 4.3, 42.09], [6.58, 3.06, 42.1], [6.4, 1.34, 40.51], [2.84, 3.05, 40.33], [1.04, 0.72, 40.32], [3.47, 0.74, 40.15], [1.04, 2.54, 38.74], [0.41, 4.84, 38.57], [6.12, 2.52, 38.57], [-0.87, 6.73, 38.38], [6.67, 1.18, 36.8], [3.72, 0.57, 36.8], [2.36, 2.51, 36.8], [1.5, 1.27, 36.8], [-0.87, 6.73, 35.22], [5.26, 1.25, 35.04], [1.27, 6.11, 35.03], [1.04, 2.54, 34.86], [3.48, 0.76, 33.43], [2.81, 3.06, 33.24], [1.05, 0.71, 33.33], [6.4, 1.36, 33.05], [-0.55, 6.54, 31.57], [1.23, 2.36, 31.57], [4.79, 0.75, 31.4], [1.76, 6.68, 31.51], [6.47, 1.33, 29.81], [3.06, 3.21, 29.21], [1.13, 0.82, 30.02], [3.26, 0.87, 29.45], [3.48, 6.3, 49.25], [5.27, 1.26, 49.06], [1.32, 6.06, 49.05], [4.08, 3.08, 48.99], [1.81, 4.75, 47.32], [-1.13, 4.16, 47.4], [5.04, 6.1, 47.47], [4.13, 4.88, 47.47], [3.98, 3.15, 45.82], [0.38, 4.86, 45.6], [6.14, 2.5, 45.59], [3.7, 6.13, 45.44], [6.13, 4.33, 44.04], [-2.01, 6.64, 43.86], [3.69, 4.31, 43.86], [1.55, 4.94, 43.67], [4.24, 2.97, 42.09], [3.95, 5.96, 42.09], [4.79, 0.71, 42.09], [1.73, 6.65, 42.1], [1.55, 4.93, 40.51], [-2.01, 6.64, 40.33], [3.7, 4.31, 40.32], [6.13, 4.33, 40.15], [3.7, 6.13, 38.74], [5.26, 1.25, 38.57], [1.27, 6.11, 38.57], [3.98, 3.14, 38.38], [1.82, 4.77, 36.8], [-1.13, 4.16, 36.8], [5.02, 6.1, 36.8], [4.16, 4.86, 36.8], [3.98, 3.14, 35.22], [0.42, 4.84, 35.04], [6.12, 2.52, 35.03], [3.7, 6.13, 34.86], [6.13, 4.35, 33.43], [5.46, 6.66, 33.27], [3.73, 4.29, 33.28], [1.59, 4.97, 33.08], [4.3, 2.95, 31.54], [4.0, 6.03, 31.36], [-0.0, 4.31, 31.45], [-0.94, 3.12, 31.47], [1.65, 4.94, 29.97], [-1.82, 6.74, 29.71], [3.85, 4.29, 29.88], [6.05, 4.53, 29.43]], "largest_force_eV_per_A": 0.07}, "run_times": ["structure search with the learned potential PET-MAD and D3 (136 atoms): 491 s on 16 vCPUs (AMD EPYC).", "r²SCAN+rVV10 potentials and edges of a bulk crystal in our DFT code, 2 runs (8 to 12 atoms): 7 to 8 s each on 16 vCPUs (AMD EPYC).", "HSE06 band edges of a bulk crystal in our DFT code, 2 runs (8 to 12 atoms): 8 to 13 s each on 16 vCPUs (AMD EPYC).", "r²SCAN+rVV10 relaxation of a slab in our DFT code, 3 runs (40 to 136 atoms): 34 to 140 s each on 16 vCPUs (AMD EPYC, Intel Xeon).", "r²SCAN+rVV10 single point of a slab in our DFT code, 3 runs (40 to 136 atoms): 43 to 321 s each on 16 vCPUs (AMD EPYC, Intel Xeon)."]}